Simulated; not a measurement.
{"property": "segregation of a dopant, solute or vacancy to a planar fault", "host": "GaP", "host_structure": "zinc-blende", "fault": "intrinsic stacking fault on (1 1 1)", "guest": "In on a site of Ga, neutral", "series": ["Guests on sites of Ga at the intrinsic stacking fault on (1 1 1) in zinc-blende GaP"], "definition": "A segregation energy is that of the cell with the guest at a site, less that with it at the reference, 12.2 Å from the fault's middle. A negative one means that the fault binds the guest. The record is for this charge alone, which needn't be the stable one.", "method": "r²SCAN in VASP 6.6.1, with plane waves and PAW, in a fixed periodic cell of 192 sites, in which the faults lie 25 Å apart and the guest 13.4 Å from its images. The learned potential PET-MAD, which knows no charge, relaxed 24 starts, with the guest or its neighbours pushed off each site. r²SCAN relaxed every atom, from each ideal site, shaken and without symmetry. It took the PAW files P, Ga and In_d, and our own optimiser moved the atoms. Any Bader charges are critic2's, on VASP's grid, and any moments are within the PAW spheres. The plane waves had a cutoff of 350 eV, with Gaussian smearing of 0.01 eV, and energies are taken to zero width. The k-mesh was 2×2×1, shifted off Γ. Each final structure was run with and without spin, unless it had closed shells and a gap of over 0.4 eV, and the lower state kept. HSE06 and PBEsol repeated the main sites as single points on r²SCAN's structures, at 350 and 350 eV. The structures were scaled by 1.001 for PBEsol, which brings the pure host to that functional's own volume. HSE06 began from r²SCAN's spin, at the one k-point (¼, ¼, ¼) and with a coarser grid for the orbitals, and its energies add r²SCAN's change from those to its own mesh and grid. There is no spin–orbit coupling, and no vibration or temperature. Neighbours are listed out to 2.89 Å, or to 1.22 times the nearest one's distance if that is more. The clean fault's and the perfect crystal's values are from smaller cells, with their own meshes and cutoffs.", "known_errors": "No segregation energy has been checked against a measurement. Wider or longer cells moved ten guests' energies by 0.003 eV (3%) on average, and at most by 0.019. A search with about three times the starts, and harder shakes, changed one of 32 cases drawn at random by over 0.01 eV: an interstitial H, by 0.08. None of those guests had a lone pair. Any checks and tests that are quoted were made in another program, our DFT code, on like cells. On 33 cases in semiconductors, the two programs' segregation energies differed on average by 0.005 eV (2%) in r²SCAN and 0.004 (2%) in HSE06, and at most by 0.04 of 1.5 eV.", "segregation_energy_on_the_site_nearest_the_fault's_middle_eV": {"r2SCAN": -0.043, "HSE06": -0.039, "PBEsol": -0.034}, "agreement": "The methods agree on the sign. They span 0.009, or 23% of their mean size.", "sites": [{"height_ang": 0.4, "segregation_energy_eV": {"r2SCAN": -0.043, "HSE06": -0.039, "PBEsol": -0.034}, "r2SCAN": {"without_the_guest": {"stacking": "hexagonal", "neighbours_ang": "3 P at 2.369, 1 P at 2.377"}, "neighbours_ang": "4 P at 2.509", "move_off_the_site_ang": 0.0, "bader_charge_e": 0.9, "gap_on_a_mesh_that_misses_the_band_edges_eV": 2.06}}, {"height_ang": -2.78, "segregation_energy_eV": {"r2SCAN": -0.027, "HSE06": -0.025, "PBEsol": -0.022}, "r2SCAN": {"without_the_guest": {"stacking": "hexagonal", "neighbours_ang": "3 P at 2.369, 1 P at 2.377"}, "neighbours_ang": "3 P at 2.504, 1 P at 2.511", "move_off_the_site_ang": 0.0, "bader_charge_e": 0.9, "gap_on_a_mesh_that_misses_the_band_edges_eV": 2.06}}, {"height_ang": 3.57, "segregation_energy_eV": {"r2SCAN": -0.014}, "r2SCAN": {"without_the_guest": {"stacking": "cubic", "neighbours_ang": "4 P at 2.368"}, "neighbours_ang": "4 P at 2.505", "move_off_the_site_ang": 0.0, "bader_charge_e": 0.9, "gap_on_a_mesh_that_misses_the_band_edges_eV": 2.05}}, {"height_ang": -5.94, "segregation_energy_eV": {"r2SCAN": 0.001}, "r2SCAN": {"without_the_guest": {"stacking": "cubic", "neighbours_ang": "4 P at 2.367"}, "neighbours_ang": "4 P at 2.502", "move_off_the_site_ang": 0.0, "bader_charge_e": 0.9, "gap_on_a_mesh_that_misses_the_band_edges_eV": 2.06}}, {"height_ang": 9.88, "segregation_energy_eV": {"r2SCAN": 0.0}, "r2SCAN": {"without_the_guest": {"stacking": "cubic", "neighbours_ang": "4 P at 2.367"}, "neighbours_ang": "4 P at 2.502", "move_off_the_site_ang": 0.0, "bader_charge_e": 0.9, "gap_on_a_mesh_that_misses_the_band_edges_eV": 2.06}}, {"height_ang": -12.25, "role": "the reference", "stands_at_eV": 0.0, "r2SCAN": {"without_the_guest": {"stacking": "cubic", "neighbours_ang": "4 P at 2.367"}, "neighbours_ang": "4 P at 2.503", "move_off_the_site_ang": 0.0, "bader_charge_e": 0.9, "gap_on_a_mesh_that_misses_the_band_edges_eV": 2.06}}], "change_in_the_fault's_energy_for_each_percent_of_those_sites_mJ_per_m2": {"about": "It's an estimate for dilute guests spread at random, with no segregation. One part sums the energies on the 4 atomic planes of Ga nearest the fault, and is uncertain by about 0.2, from the reference alone. The other is from the fault's own stress, as each per cent changes the lattice by +0.077%, taken as alike along all axes.", "r2SCAN": -0.4, "its_parts": {"from_the_sites": -1.0, "from_the_lattice": 0.6}}, "relaxation_volume_at_the_reference_from_the_cell's_pressure_r2SCAN_ang3": 9.4, "clean_fault_r2SCAN": {"energy_mJ_per_m2": 45.1, "expansion_along_the_normal_ang": 0.031, "volume_for_each_site_ang3": 20.44}, "perfect_crystal_r2SCAN": {"space_group": "F-43m (216)", "unstrained_cell_to_which_the_indices_refer": {"a_ang": 5.466, "b_ang": 5.466, "c_ang": 5.466, "alpha": 90.0, "beta": 90.0, "gamma": 90.0}, "bulk_modulus_at_fixed_shape_and_sites_GPa": 91, "unstrained_gap_on_its_own_denser_mesh_eV": 1.9}, "structures_r2SCAN": {"about": "The atoms are those nearest the guest, in Å from it, with z along the fault's normal.", "cell_ang": [[11.596, -6.695, 0.0], [0.0, 13.39, 0.0], [0.0, 0.0, 25.28]], "at_a_height_of_0.4_ang": ["In 0.000 0.000 0.000", "P -2.046 -1.180 -0.845", "P 0.000 2.362 -0.846", "P 2.045 -1.181 -0.846", "P 0.000 0.000 2.511", "Ga 3.901 -0.005 -0.005", "Ga 1.955 -3.376 -0.005", "Ga -1.946 3.381 -0.004", "Ga 1.946 3.382 -0.005", "Ga -1.956 -3.376 -0.005", "Ga -3.903 -0.004 -0.004", "Ga -1.951 -1.126 3.198", "Ga 0.001 2.254 3.199", "Ga 1.951 -1.126 3.199", "Ga -1.952 -1.127 -3.208", "Ga 0.001 2.256 -3.208", "Ga 1.954 -1.127 -3.209", "P 0.001 0.001 -3.959"], "at_the_reference": ["In 0.000 0.000 0.000", "P 2.044 1.178 -0.835", "P 0.003 -2.359 -0.835", "P -2.042 1.179 -0.837", "P 0.002 0.001 2.505", "Ga -3.899 0.003 -0.001", "Ga -1.945 -3.381 -0.001", "Ga -1.952 3.376 -0.001", "Ga 1.956 3.376 -0.001", "Ga 3.903 0.003 -0.002", "Ga 1.950 -3.381 -0.001", "Ga -1.949 -1.125 3.191", "Ga -1.951 1.127 -3.189", "Ga 1.957 1.126 -3.187", "Ga 1.952 -1.125 3.191", "Ga 0.003 -2.257 -3.187", "Ga 0.002 2.253 3.191"]}, "run_times": ["r²SCAN relaxation of the perfect crystal, in VASP (2 atoms): 101 s on 16 vCPUs (AMD EPYC).", "r²SCAN relaxation of a fault, with single points of it and of the perfect crystal, in VASP (16 atoms): 379 s on 32 vCPUs (AMD EPYC).", "a search of a guest's sites and forms on the learned potential PET-MAD (192 atoms): 100 s on 16 vCPUs (AMD EPYC).", "r²SCAN runs of the wide cell without a guest, in VASP, 2 runs (192 atoms): 371 to 2,044 s each on 32 vCPUs (AMD EPYC, Intel Xeon).", "r²SCAN relaxation and single point of a guest at one site, in VASP, 6 runs (192 atoms): 1,015 to 3,534 s each on 32 vCPUs (AMD EPYC, Intel Xeon).", "HSE06 single points on r²SCAN's structures, in VASP, 3 runs (192 atoms): 1,809 to 2,431 s each on 32 vCPUs (AMD EPYC).", "PBEsol search for the perfect crystal's volume, in VASP (2 atoms): 11 s on 16 vCPUs (AMD EPYC).", "PBEsol single points on r²SCAN's structures, in VASP, 3 runs (192 atoms): 192 to 269 s each on 32 vCPUs (AMD EPYC)."]}